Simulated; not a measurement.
{"series": "Diffusion of Sc along interfaces of Mo (bcc)", "what_changes": "the liner or cap", "about": "These values are gathered from the members' own records, and the series may have further members that aren't given here. A pair of members is compared in the methods that have both. The methods disagree on it if two put it in opposite orders, each by more than any stated margin, and it's otherwise too close to tell if one is within that margin. Signs are counted likewise. A percentage is null where the mean size is within the margin. Agreement between methods doesn't show that they're right.", "quantities": [{"quantity": "activation energy in the easiest direction, in eV", "methods_and_checks": ["r²SCAN forms and saddles in the DFT code, from a learned potential's search, with the other methods as single points on those structures, scaled to their own lattices. They're at 0 K, with one defect in a small periodic cell. Each activation energy counts from the lowest state in its own cell, so an interface that binds the mover can have a higher one than the crystal and still carry more. H, B, C, N and O were made to travel only as interstitials. Guests weren't tried inside the liner or cap. This sort missed its lab check, of activation energies along wires' interfaces. Differences between liners or caps were off by 0.39 eV, or 128% of their measured size. Real liners and caps are often amorphous, and ours are crystals."], "members": [{"member": "coincidence interface of Mo(001) with TiN(001)", "r²SCAN": 2.78, "PBEsol": 2.79, "RPBE": 2.61}, {"member": "coincidence interface of Mo(110) with Ti-terminated TiN(111)", "r²SCAN": 4.29, "PBEsol": 4.22, "RPBE": 3.9}], "agreement": {"margin": 0.05, "all methods": {"on_each_member's_sign": {"agree": 2, "disagree": 0}, "on_each_pair's_order": {"agree": 1, "disagree": 0}}, "PBEsol against r²SCAN": {"on_each_member's_sign": {"agree": 2, "disagree": 0}, "on_each_pair's_order": {"agree": 1, "disagree": 0}, "mean_difference": -0.03, "mean_absolute_difference_as_percent_of_the_mean_size": 1.1, "mean_absolute_difference_in_changes_between_members_as_percent_of_their_mean_size": 5.3}, "RPBE against r²SCAN": {"on_each_member's_sign": {"agree": 2, "disagree": 0}, "on_each_pair's_order": {"agree": 1, "disagree": 0}, "mean_difference": -0.28, "mean_absolute_difference_as_percent_of_the_mean_size": 7.9, "mean_absolute_difference_in_changes_between_members_as_percent_of_their_mean_size": 14.6}}}, {"quantity": "segregation energy of the lowest state, in eV (negative where it's bound)", "methods_and_checks": ["r²SCAN forms and saddles in the DFT code, from a learned potential's search, with the other methods as single points on those structures, scaled to their own lattices. They're at 0 K, with one defect in a small periodic cell. Each activation energy counts from the lowest state in its own cell, so an interface that binds the mover can have a higher one than the crystal and still carry more. H, B, C, N and O were made to travel only as interstitials. Guests weren't tried inside the liner or cap. This sort missed its lab check, of activation energies along wires' interfaces. Differences between liners or caps were off by 0.39 eV, or 128% of their measured size. Real liners and caps are often amorphous, and ours are crystals."], "members": [{"member": "coincidence interface of Mo(001) with TiN(001)", "r²SCAN": -1.35, "PBEsol": -1.25, "RPBE": -1.28}, {"member": "coincidence interface of Mo(110) with Ti-terminated TiN(111)", "r²SCAN": 0.22, "PBEsol": 0.2, "RPBE": 0.21}], "agreement": {"margin": 0.05, "all methods": {"on_each_member's_sign": {"agree": 2, "disagree": 0}, "on_each_pair's_order": {"agree": 1, "disagree": 0}}, "PBEsol against r²SCAN": {"on_each_member's_sign": {"agree": 2, "disagree": 0}, "on_each_pair's_order": {"agree": 1, "disagree": 0}, "mean_difference": 0.04, "mean_absolute_difference_as_percent_of_the_mean_size": 7.6, "mean_absolute_difference_in_changes_between_members_as_percent_of_their_mean_size": 7.6}, "RPBE against r²SCAN": {"on_each_member's_sign": {"agree": 2, "disagree": 0}, "on_each_pair's_order": {"agree": 1, "disagree": 0}, "mean_difference": 0.03, "mean_absolute_difference_as_percent_of_the_mean_size": 5.1, "mean_absolute_difference_in_changes_between_members_as_percent_of_their_mean_size": 5.1}}}, {"quantity": "activation energy in the easiest direction less the perfect crystal's, in eV", "methods_and_checks": ["r²SCAN forms and saddles in the DFT code, from a learned potential's search, with the other methods as single points on those structures, scaled to their own lattices. They're at 0 K, with one defect in a small periodic cell. Each activation energy counts from the lowest state in its own cell, so an interface that binds the mover can have a higher one than the crystal and still carry more. H, B, C, N and O were made to travel only as interstitials. Guests weren't tried inside the liner or cap. This sort missed its lab check, of activation energies along wires' interfaces. Differences between liners or caps were off by 0.39 eV, or 128% of their measured size. Real liners and caps are often amorphous, and ours are crystals."], "members": [{"member": "coincidence interface of Mo(001) with TiN(001)", "r²SCAN": -1.6, "PBEsol": -1.43, "RPBE": -1.32}, {"member": "coincidence interface of Mo(110) with Ti-terminated TiN(111)", "r²SCAN": -0.08, "PBEsol": 0.0, "RPBE": -0.03}], "agreement": {"margin": 0.05, "all methods": {"on_each_member's_sign": {"agree": 1, "disagree": 0, "too_close_to_tell": 1}, "on_each_pair's_order": {"agree": 1, "disagree": 0}}, "PBEsol against r²SCAN": {"on_each_member's_sign": {"agree": 1, "disagree": 0, "too_close_to_tell": 1}, "on_each_pair's_order": {"agree": 1, "disagree": 0}, "mean_difference": 0.125, "mean_absolute_difference_as_percent_of_the_mean_size": 14.9, "mean_absolute_difference_in_changes_between_members_as_percent_of_their_mean_size": 5.9}, "RPBE against r²SCAN": {"on_each_member's_sign": {"agree": 1, "disagree": 0, "too_close_to_tell": 1}, "on_each_pair's_order": {"agree": 1, "disagree": 0}, "mean_difference": 0.165, "mean_absolute_difference_as_percent_of_the_mean_size": 19.6, "mean_absolute_difference_in_changes_between_members_as_percent_of_their_mean_size": 15.1}}}, {"quantity": "activation energy of that mover's dilute flux in the easiest direction less the perfect crystal's, in eV (with the segregation energy counted)", "methods_and_checks": ["r²SCAN forms and saddles in the DFT code, from a learned potential's search, with the other methods as single points on those structures, scaled to their own lattices. They're at 0 K, with one defect in a small periodic cell. Each activation energy counts from the lowest state in its own cell, so an interface that binds the mover can have a higher one than the crystal and still carry more. H, B, C, N and O were made to travel only as interstitials. Guests weren't tried inside the liner or cap. This sort missed its lab check, of activation energies along wires' interfaces. Differences between liners or caps were off by 0.39 eV, or 128% of their measured size. Real liners and caps are often amorphous, and ours are crystals."], "members": [{"member": "coincidence interface of Mo(001) with TiN(001)", "r²SCAN": -2.95, "PBEsol": -2.68, "RPBE": -2.6}, {"member": "coincidence interface of Mo(110) with Ti-terminated TiN(111)", "r²SCAN": 0.13, "PBEsol": 0.2, "RPBE": 0.19}], "agreement": {"margin": 0.05, "all methods": {"on_each_member's_sign": {"agree": 2, "disagree": 0}, "on_each_pair's_order": {"agree": 1, "disagree": 0}}, "PBEsol against r²SCAN": {"on_each_member's_sign": {"agree": 2, "disagree": 0}, "on_each_pair's_order": {"agree": 1, "disagree": 0}, "mean_difference": 0.17, "mean_absolute_difference_as_percent_of_the_mean_size": 11.0, "mean_absolute_difference_in_changes_between_members_as_percent_of_their_mean_size": 6.5}, "RPBE against r²SCAN": {"on_each_member's_sign": {"agree": 2, "disagree": 0}, "on_each_pair's_order": {"agree": 1, "disagree": 0}, "mean_difference": 0.205, "mean_absolute_difference_as_percent_of_the_mean_size": 13.3, "mean_absolute_difference_in_changes_between_members_as_percent_of_their_mean_size": 9.4}}}]}